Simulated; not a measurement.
{"series": "Diffusion of As along grain boundaries of Ru (hcp)", "what_changes": "the boundary", "about": "These values are gathered from the members' own records, and the series may have further members that aren't given here. A pair of members is compared in the methods that have both. The methods disagree on it if two put it in opposite orders, each by more than any stated margin, and it's otherwise too close to tell if one is within that margin. Signs are counted likewise. A percentage is null where the mean size is within the margin. Agreement between methods doesn't show that they're right.", "quantities": [{"quantity": "activation energy in the easiest direction, in eV", "methods_and_checks": ["r²SCAN forms and saddles in the DFT code, from a learned potential's search, with the other methods as single points on those structures, scaled to their own lattices. They're at 0 K, with one defect in a small periodic cell. Each activation energy counts from the lowest state in its own cell, so a boundary that binds the mover can have a higher one than the crystal and still carry more. H, B, C, N and O were made to travel only as interstitials. This sort missed its lab check, of activation energies in metals. Differences between guests in one metal were off by 0.41 eV, or 148% of their measured size. Differences between metals' self-diffusion were off by 0.50 eV, or 54% of their measured size. Most guests' measurements are of the triple product, which includes segregation, and were compared with the route's top over the guest in the perfect crystal. The median of three of our higher-energy boundaries stood for a polycrystal. Each was taken in its easiest direction, though a real polycrystal needs the harder ones too."], "members": [{"member": "(10-11)[1-210] symmetric tilt boundary", "r²SCAN": 3.73, "PBEsol": 3.99, "RPBE": 3.49}, {"member": "(11-22)[1-100] symmetric tilt boundary", "r²SCAN": 3.47, "PBEsol": 3.71, "RPBE": 3.24}, {"member": "(10-12)[1-210] symmetric tilt boundary", "r²SCAN": 3.19, "PBEsol": 3.41, "RPBE": 2.96}, {"member": "(11-21)[1-100] symmetric tilt boundary", "r²SCAN": 3.06, "PBEsol": 3.26, "RPBE": 2.86}, {"member": "Σ7 (21-30)[0001] symmetric tilt boundary", "r²SCAN": 2.17, "PBEsol": 2.29, "RPBE": 2.0}], "agreement": {"margin": 0.05, "all methods": {"on_each_member's_sign": {"agree": 5, "disagree": 0}, "on_each_pair's_order": {"agree": 10, "disagree": 0}}, "PBEsol against r²SCAN": {"on_each_member's_sign": {"agree": 5, "disagree": 0}, "on_each_pair's_order": {"agree": 10, "disagree": 0}, "mean_difference": 0.208, "mean_absolute_difference_as_percent_of_the_mean_size": 6.7, "mean_absolute_difference_in_changes_between_members_as_percent_of_their_mean_size": 9.1}, "RPBE against r²SCAN": {"on_each_member's_sign": {"agree": 5, "disagree": 0}, "on_each_pair's_order": {"agree": 10, "disagree": 0}, "mean_difference": -0.214, "mean_absolute_difference_as_percent_of_the_mean_size": 6.9, "mean_absolute_difference_in_changes_between_members_as_percent_of_their_mean_size": 4.8}}}, {"quantity": "segregation energy of the lowest state, in eV (negative where it's bound)", "methods_and_checks": ["r²SCAN forms and saddles in the DFT code, from a learned potential's search, with the other methods as single points on those structures, scaled to their own lattices. They're at 0 K, with one defect in a small periodic cell. Each activation energy counts from the lowest state in its own cell, so a boundary that binds the mover can have a higher one than the crystal and still carry more. H, B, C, N and O were made to travel only as interstitials. This sort missed its lab check, of activation energies in metals. Differences between guests in one metal were off by 0.41 eV, or 148% of their measured size. Differences between metals' self-diffusion were off by 0.50 eV, or 54% of their measured size. Most guests' measurements are of the triple product, which includes segregation, and were compared with the route's top over the guest in the perfect crystal. The median of three of our higher-energy boundaries stood for a polycrystal. Each was taken in its easiest direction, though a real polycrystal needs the harder ones too."], "members": [{"member": "(10-11)[1-210] symmetric tilt boundary", "r²SCAN": -0.83, "PBEsol": -0.84, "RPBE": -0.76}, {"member": "(11-22)[1-100] symmetric tilt boundary", "r²SCAN": -0.52, "PBEsol": -0.53, "RPBE": -0.48}, {"member": "(10-12)[1-210] symmetric tilt boundary", "r²SCAN": -1.03, "PBEsol": -1.05, "RPBE": -0.95}, {"member": "(11-21)[1-100] symmetric tilt boundary", "r²SCAN": -0.89, "PBEsol": -0.9, "RPBE": -0.83}, {"member": "Σ7 (21-30)[0001] symmetric tilt boundary", "r²SCAN": -1.64, "PBEsol": -1.67, "RPBE": -1.52}], "agreement": {"margin": 0.05, "all methods": {"on_each_member's_sign": {"agree": 5, "disagree": 0}, "on_each_pair's_order": {"agree": 10, "disagree": 0}}, "PBEsol against r²SCAN": {"on_each_member's_sign": {"agree": 5, "disagree": 0}, "on_each_pair's_order": {"agree": 10, "disagree": 0}, "mean_difference": -0.016, "mean_absolute_difference_as_percent_of_the_mean_size": 1.6, "mean_absolute_difference_in_changes_between_members_as_percent_of_their_mean_size": 2.0}, "RPBE against r²SCAN": {"on_each_member's_sign": {"agree": 5, "disagree": 0}, "on_each_pair's_order": {"agree": 10, "disagree": 0}, "mean_difference": 0.074, "mean_absolute_difference_as_percent_of_the_mean_size": 7.5, "mean_absolute_difference_in_changes_between_members_as_percent_of_their_mean_size": 7.4}}}, {"quantity": "activation energy in the easiest direction less the perfect crystal's, in eV", "methods_and_checks": ["r²SCAN forms and saddles in the DFT code, from a learned potential's search, with the other methods as single points on those structures, scaled to their own lattices. They're at 0 K, with one defect in a small periodic cell. Each activation energy counts from the lowest state in its own cell, so a boundary that binds the mover can have a higher one than the crystal and still carry more. H, B, C, N and O were made to travel only as interstitials. This sort missed its lab check, of activation energies in metals. Differences between guests in one metal were off by 0.41 eV, or 148% of their measured size. Differences between metals' self-diffusion were off by 0.50 eV, or 54% of their measured size. Most guests' measurements are of the triple product, which includes segregation, and were compared with the route's top over the guest in the perfect crystal. The median of three of our higher-energy boundaries stood for a polycrystal. Each was taken in its easiest direction, though a real polycrystal needs the harder ones too."], "members": [{"member": "(10-11)[1-210] symmetric tilt boundary", "r²SCAN": -0.44, "PBEsol": -0.49, "RPBE": -0.41}, {"member": "(11-22)[1-100] symmetric tilt boundary", "r²SCAN": -0.71, "PBEsol": -0.77, "RPBE": -0.66}, {"member": "(10-12)[1-210] symmetric tilt boundary", "r²SCAN": -0.99, "PBEsol": -1.07, "RPBE": -0.94}, {"member": "(11-21)[1-100] symmetric tilt boundary", "r²SCAN": -1.11, "PBEsol": -1.22, "RPBE": -1.04}, {"member": "Σ7 (21-30)[0001] symmetric tilt boundary", "r²SCAN": -2.01, "PBEsol": -2.19, "RPBE": -1.9}], "agreement": {"margin": 0.05, "all methods": {"on_each_member's_sign": {"agree": 5, "disagree": 0}, "on_each_pair's_order": {"agree": 10, "disagree": 0}}, "PBEsol against r²SCAN": {"on_each_member's_sign": {"agree": 5, "disagree": 0}, "on_each_pair's_order": {"agree": 10, "disagree": 0}, "mean_difference": -0.096, "mean_absolute_difference_as_percent_of_the_mean_size": 9.1, "mean_absolute_difference_in_changes_between_members_as_percent_of_their_mean_size": 8.8}, "RPBE against r²SCAN": {"on_each_member's_sign": {"agree": 5, "disagree": 0}, "on_each_pair's_order": {"agree": 10, "disagree": 0}, "mean_difference": 0.062, "mean_absolute_difference_as_percent_of_the_mean_size": 5.9, "mean_absolute_difference_in_changes_between_members_as_percent_of_their_mean_size": 5.1}}}, {"quantity": "activation energy of that mover's dilute flux in the easiest direction less the perfect crystal's, in eV (with the segregation energy counted)", "methods_and_checks": ["r²SCAN forms and saddles in the DFT code, from a learned potential's search, with the other methods as single points on those structures, scaled to their own lattices. They're at 0 K, with one defect in a small periodic cell. Each activation energy counts from the lowest state in its own cell, so a boundary that binds the mover can have a higher one than the crystal and still carry more. H, B, C, N and O were made to travel only as interstitials. This sort missed its lab check, of activation energies in metals. Differences between guests in one metal were off by 0.41 eV, or 148% of their measured size. Differences between metals' self-diffusion were off by 0.50 eV, or 54% of their measured size. Most guests' measurements are of the triple product, which includes segregation, and were compared with the route's top over the guest in the perfect crystal. The median of three of our higher-energy boundaries stood for a polycrystal. Each was taken in its easiest direction, though a real polycrystal needs the harder ones too."], "members": [{"member": "(10-11)[1-210] symmetric tilt boundary", "r²SCAN": -1.28, "PBEsol": -1.33, "RPBE": -1.17}, {"member": "(11-22)[1-100] symmetric tilt boundary", "r²SCAN": -1.23, "PBEsol": -1.3, "RPBE": -1.15}, {"member": "(10-12)[1-210] symmetric tilt boundary", "r²SCAN": -2.02, "PBEsol": -2.11, "RPBE": -1.88}, {"member": "(11-21)[1-100] symmetric tilt boundary", "r²SCAN": -2.0, "PBEsol": -2.12, "RPBE": -1.87}, {"member": "Σ7 (21-30)[0001] symmetric tilt boundary", "r²SCAN": -3.65, "PBEsol": -3.87, "RPBE": -3.42}], "agreement": {"margin": 0.05, "all methods": {"on_each_member's_sign": {"agree": 5, "disagree": 0}, "on_each_pair's_order": {"agree": 8, "disagree": 0, "too_close_to_tell": 2}}, "PBEsol against r²SCAN": {"on_each_member's_sign": {"agree": 5, "disagree": 0}, "on_each_pair's_order": {"agree": 8, "disagree": 0, "too_close_to_tell": 2}, "mean_difference": -0.11, "mean_absolute_difference_as_percent_of_the_mean_size": 5.4, "mean_absolute_difference_in_changes_between_members_as_percent_of_their_mean_size": 7.0}, "RPBE against r²SCAN": {"on_each_member's_sign": {"agree": 5, "disagree": 0}, "on_each_pair's_order": {"agree": 8, "disagree": 0, "too_close_to_tell": 2}, "mean_difference": 0.138, "mean_absolute_difference_as_percent_of_the_mean_size": 6.8, "mean_absolute_difference_in_changes_between_members_as_percent_of_their_mean_size": 5.9}}}]}